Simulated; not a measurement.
{"material": "P6₃/mmc AuSn(10-10) on I-4 InPS₄(100)", "family": "metals on semiconductors and insulators", "design": {"substrate": "InPS4", "film": "AuSn", "fit": 1}, "method": "One abrupt interface between two stoichiometric slabs in vacuum, at 0 K, with the film strained to the substrate. Indices are on the axes of each space group's standard setting. Each crystal was relaxed beforehand in r²SCAN+rVV10 in VASP. The learned potential PET-MAD ranked its faces and endings, and with D3 chose the arrangement, and but for magnetic metals and some other magnets set the film's thinning and inner displacements and each slab's far face, which DFT holds as they are. r²SCAN+rVV10 in our DFT code (PAW, 480 eV, dipole correction) relaxed up to 6 Å on each side of the interface, and the same atoms of each slab alone, for up to three pairs of endings. The values are those of the pair with the highest work of separation less the cost of its two cuts, which is the potential's less what the bare slabs gain in DFT. Band edges are those of the unstrained bulk crystals in HSE06, plus any spin–orbit shift from r²SCAN in VASP, lined up by the atoms' potentials in each slab's middle, and followed to the interface along any field there.", "check_against_measurements": {"summary": "The barriers were compared with published measurements on 249 pairs, whatever face was measured and with a pair's two barriers related by its measured gap, and were 0.45 eV off for electrons and 0.53 for holes (root mean square), with the largest misses on wide gaps. Their differences between two substrates under one metal beat predicting none, though for electrons only narrowly without the gaps of over 5 eV, but those between two metals on one substrate didn't: they were 0.44 eV off against 0.38, though 70% of those measured at 0.2 eV or more had the right sign. The works were compared with those of 62 pairs, mostly from liquid drops on ceramics or glass and then raised by 28% (the median by which the solid metals' calculated surface energies exceed their liquids' measured surface tensions), and were 0.76 J/m² too high on average, most of all on nitrides, SiC and diamond, and their differences were worse than predicting none (1.04 against 0.54 J/m²). The dipole is unchecked. Where two metals' barriers were calculated to differ by 0.65 eV or more, the measured difference was typically a third of that, so a ranking of metals is the calculation's, and may not hold in real contacts. The 25 electron barriers that were calculated at 0.6 eV or less, with 1.5 eV or more for holes, were 0.5 eV too low on average. About a fifth of the library was added after this comparison: most of its magnets, ordered alloys and semimetals, every crystal of over 24 atoms, and those with Pr, Nd or a noble gas. Eleven electron barriers with those metals, seven of them Cr's, were then 0.77 eV off, or 0.43 without Cr on BN, which was 2.2 eV too low. Three more were stopped unfinished.", "properties": {"electron barrier": {"bar": "missed, with an error in a change of substrate of 0.63 eV, against a bar of 0.40 and 1.31 for predicting no change", "least_change_taken_as_resolved": "0.65 eV"}, "hole barrier": {"bar": "missed, with an error in a change of substrate of 0.80 eV, against a bar of 0.40 and 1.71 for predicting no change", "least_change_taken_as_resolved": "0.8 eV"}}, "failed": {"a barrier's change between two metals on one substrate": "an error of 0.44 eV, against a bar of 0.40 and 0.38 for predicting no change", "work of separation": "an error in a change of 1.04 J/m², against a bar of 0.45 and 0.54 for predicting no change"}}, "known_limit": "Against measurements of liquid metals on crystals with a gap, this method's works of separation did worse than predicting no change. They are those of ideal, clean faces, and can be many times the measured ones, above all on diamond, SiC and nitrides. Our DFT code often warns that a k-mesh, which is shifted off Γ, lacks the crystal's symmetry. For 107 bulk crystals with that warning, the HSE06 gaps were within 0.1 eV of VASP's. Its effect on the slabs is untested.", "warnings": ["Nothing tests how far the two crystals would react in time, or whether this interface could be grown. Other faces, endings or oxygen contents can give very different values."], "caution": "Some of these results are doubtful; see the notes after them.", "substrate": {"formula": "InPS4", "space_group": "I-4", "lattice_lengths_A": [5.637, 5.637, 9.058], "face": "(100)", "cells_in_the_ending": 1, "outer_planes_before_relaxing": "S₂, InP at 1.3 Å, S₂ at 2.6 Å, S₂ at 2.9 Å (the cut goes through a plane of S₃, and leaves it partly filled, with S₂)", "on_the_relaxed_bare_face": "each element's outermost atom lies at a depth of 0.0 Å for S, 1.2 Å for P and 2.0 Å for In", "hse06_gap_eV": 3.47, "r2scan_rvv10_gap_without_spin_orbit_coupling_eV": 2.81, "spin_orbit_coupling_included": true, "bare_ionisation_energy_eV": 7.36, "bare_electron_affinity_eV": 3.89}, "film": {"formula": "AuSn", "space_group": "P6_3/mmc", "lattice_lengths_A": [4.334, 4.334, 5.586], "face": "(10-10)", "cells_in_the_ending": 1, "outer_planes_before_relaxing": "Sn, Au₂ at 1.3 Å, Sn at 2.5 Å", "on_the_relaxed_bare_face": "each element's outermost atom lies at a depth of 0.0 Å for Sn and 1.1 Å for Au", "note": "The lattice lengths are the unstrained crystal's, and the bare levels the strained film's.", "bare_work_function_eV": 4.38}, "fit": "2 cells of AuSn(10-10) on 1 of InPS₄(100), with [0001] along [010], in 51.1 Å² and 74 atoms; the film is strained by +4.5% and +0.9% in the plane and −3.4% along its normal", "values": {"electron_barrier_eV": 1.7, "hole_barrier_eV": 1.76, "work_of_separation_J_per_m2": 0.6, "shortest_distance_across_A": 2.53, "interface_dipole_eV": -1.22}, "standard_errors": {}, "definitions": {"electron_barrier_eV": "The substrate's conduction edge less the Fermi level.", "hole_barrier_eV": "The Fermi level less the substrate's valence edge.", "work_of_separation_J_per_m2": "The energy to part the interface into two relaxed slabs, with the film still strained.", "shortest_distance_across_A": "The shortest distance between an atom of the substrate and one of the film.", "interface_dipole_eV": "How far joining raises the film's levels against the substrate's, from where a common vacuum level puts them."}, "search": ["the learned potential PET-MAD, with D3's dispersion, relaxed 32 placings, and has a work of separation of 0.67 J/m² for this one", "InPS₄ ends, before relaxing and in one cell of its face, in S₂, InP at 1.3 Å, S₂ at 2.6 Å, S₂ at 2.9 Å (the cut goes through a plane of S₃, and leaves it partly filled, with S₂)", "AuSn ends, before relaxing and in one cell of its face, in Sn, Au₂ at 1.3 Å, Sn at 2.5 Å"], "other_endings": [], "bonding": "shortest distance across 2.53 Å (Sn–S, the film's atom first); contacts within 1.17 times their covalent radii and 0.7 Å of both atoms' shortest: Sn–S 2.0 per nm² at 2.53 Å, Au–S 2.0 per nm² at 2.79 Å, Sn–In 2.0 per nm² at 2.92 Å", "structure": {"cell_A": [[5.637, 0.0, 0.0], [0.0, 9.058, 0.0], [0.0, 0.0, 48.0]], "symbols": "S S In P S S S S In P S S S S In P S S S S In P S S S S In P S S S S In P S S S S In P S S Sn Au Au Sn Sn Au Au Sn Sn Au Au Sn Sn Au Au Sn Sn Au Au Sn Sn Au Au Sn Sn Au Au Sn Sn Au Au Sn", "substrate_atoms": 42, "positions_from_the_learned_potential_A": [[3.79, 7.94, 7.1], [1.34, 5.67, 7.25], [5.18, 8.21, 9.1], [2.59, 6.72, 8.26], [4.07, 5.72, 9.41], [1.82, 7.91, 9.81], [1.07, 3.35, 9.91], [4.23, 1.2, 10.17], [2.82, 4.53, 11.26], [5.63, 2.24, 11.25], [1.33, 1.14, 12.33], [4.55, 3.34, 12.61], [3.91, 7.87, 12.73], [1.47, 5.71, 12.99], [0.0, 0.0, 14.08], [2.82, 6.79, 14.08], [4.17, 5.71, 15.17], [1.73, 7.87, 15.43], [1.09, 3.34, 15.55], [4.29, 1.18, 15.81], [2.82, 4.53, 16.9], [0.0, 2.26, 16.9], [1.35, 1.18, 17.99], [4.55, 3.34, 18.25], [3.91, 7.87, 18.37], [1.47, 5.71, 18.63], [0.0, 0.0, 19.72], [2.82, 6.79, 19.72], [4.17, 5.71, 20.81], [1.72, 7.88, 21.07], [1.1, 3.35, 21.22], [4.32, 1.2, 21.46], [2.84, 4.53, 22.54], [0.03, 2.26, 22.57], [1.31, 1.19, 23.73], [4.56, 3.34, 23.91], [3.99, 7.92, 23.85], [1.54, 5.67, 24.35], [5.35, 0.3, 25.47], [2.95, 6.85, 25.21], [4.38, 5.8, 26.25], [1.87, 8.07, 26.53], [0.54, 2.93, 40.9], [4.76, 5.19, 39.88], [1.96, 5.19, 39.87], [3.36, 7.45, 38.91], [0.54, 5.18, 37.38], [4.77, 2.92, 36.35], [1.95, 2.92, 36.35], [3.36, 5.18, 35.22], [0.54, 2.92, 33.86], [4.77, 5.18, 32.77], [1.95, 5.17, 32.74], [3.33, 7.45, 31.71], [0.57, 5.25, 30.26], [5.04, 2.99, 29.29], [2.14, 2.64, 28.93], [3.4, 5.09, 28.44], [0.54, 7.46, 40.9], [4.76, 0.66, 39.88], [1.96, 0.66, 39.87], [3.36, 2.92, 38.91], [0.54, 0.65, 37.38], [4.77, 7.45, 36.35], [1.95, 7.45, 36.35], [3.36, 0.65, 35.22], [0.54, 7.45, 33.86], [4.8, 0.66, 32.69], [1.97, 0.67, 32.78], [3.37, 2.91, 31.63], [0.7, 0.66, 30.24], [4.82, 7.55, 29.32], [2.01, 7.42, 29.18], [3.85, 0.72, 27.93]], "relaxed_positions_A": [[3.79, 7.94, 7.1], [1.34, 5.67, 7.25], [5.18, 8.21, 9.1], [2.59, 6.72, 8.26], [4.07, 5.72, 9.41], [1.82, 7.91, 9.81], [1.07, 3.35, 9.91], [4.23, 1.2, 10.17], [2.82, 4.53, 11.26], [5.63, 2.24, 11.25], [1.33, 1.14, 12.33], [4.55, 3.34, 12.61], [3.91, 7.87, 12.73], [1.47, 5.71, 12.99], [0.0, 0.0, 14.08], [2.82, 6.79, 14.08], [4.17, 5.71, 15.17], [1.73, 7.87, 15.43], [1.09, 3.34, 15.55], [4.29, 1.18, 15.81], [2.82, 4.53, 16.9], [0.0, 2.26, 16.9], [1.35, 1.18, 17.99], [4.55, 3.34, 18.25], [3.91, 7.87, 18.37], [1.47, 5.71, 18.63], [0.0, 0.0, 19.72], [2.82, 6.79, 19.72], [4.17, 5.71, 20.81], [1.72, 7.87, 21.07], [1.12, 3.36, 21.19], [4.3, 1.22, 21.43], [2.84, 4.53, 22.55], [0.04, 2.26, 22.54], [1.32, 1.17, 23.69], [4.57, 3.35, 23.9], [4.01, 7.91, 23.84], [1.55, 5.69, 24.33], [5.34, 0.34, 25.48], [2.97, 6.86, 25.21], [4.39, 5.81, 26.27], [1.86, 8.05, 26.53], [0.55, 2.92, 40.9], [4.77, 5.18, 39.88], [1.97, 5.19, 39.87], [3.38, 7.45, 38.91], [0.55, 5.18, 37.38], [4.78, 2.91, 36.35], [1.96, 2.91, 36.36], [3.37, 5.18, 35.22], [0.55, 2.91, 33.86], [4.78, 5.15, 32.77], [1.96, 5.17, 32.7], [3.36, 7.46, 31.75], [0.52, 5.24, 30.25], [4.98, 2.95, 29.29], [2.09, 2.63, 28.87], [3.36, 5.08, 28.47], [0.55, 7.45, 40.9], [4.77, 0.66, 39.88], [1.97, 0.66, 39.87], [3.38, 2.92, 38.91], [0.55, 0.65, 37.38], [4.78, 7.44, 36.35], [1.96, 7.44, 36.36], [3.37, 0.65, 35.22], [0.55, 7.44, 33.86], [4.81, 0.67, 32.69], [1.97, 0.67, 32.78], [3.33, 2.89, 31.62], [0.67, 0.66, 30.24], [4.82, 7.53, 29.31], [2.0, 7.43, 29.24], [3.81, 0.67, 27.94]], "largest_force_eV_per_A": 0.021}, "notes_on_the_results": {"warnings": ["InPS₄'s bare levels, and so the dipole, are those of its partly filled plane, and may be far from a real surface's. So may the line-up, where the crystals hardly bond."]}, "run_times": ["structure search with the learned potential PET-MAD and D3 (74 atoms): 170 s on 16 vCPUs (AMD EPYC).", "r²SCAN+rVV10 potentials and edges of a bulk crystal in our DFT code (6 atoms): 9 s on 16 vCPUs (AMD EPYC).", "HSE06 band edges of a bulk crystal in our DFT code (6 atoms): 31 s on 16 vCPUs (Intel Xeon).", "r²SCAN+rVV10 relaxation of a slab in our DFT code, 3 runs (32 to 74 atoms): 38 to 127 s each on 16 vCPUs (AMD EPYC, Intel Xeon).", "r²SCAN+rVV10 single point of a slab in our DFT code, 3 runs (32 to 74 atoms): 29 to 124 s each on 16 vCPUs (AMD EPYC)."]}